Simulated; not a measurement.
{"material": "P4₂/nmc HfO₂(001) on Pm-3m CsPbF₃(100)", "family": "junctions of semiconductors and insulators", "design": {"substrate": "CsPbF3", "film": "HfO2 P4_2/nmc", "fit": 1}, "method": "One abrupt interface between two stoichiometric slabs in vacuum, at 0 K, with the film strained to the substrate. Indices are on the axes of each space group's standard setting. Each crystal was relaxed beforehand in r²SCAN+rVV10 in VASP. The learned potential PET-MAD ranked its faces and endings, and with D3 chose the arrangement, and but for magnetic metals and some other magnets set the film's thinning and inner displacements and each slab's far face, which DFT holds as they are. r²SCAN+rVV10 in our DFT code (PAW, 480 eV, dipole correction) relaxed up to 6 Å on each side of the interface, and the same atoms of each slab alone, for up to three pairs of endings. The values are those of the pair with the highest work of separation less the cost of its two cuts, which is the potential's less what the bare slabs gain in DFT. Band edges are those of the unstrained bulk crystals in HSE06, plus any spin–orbit shift, lined up by the atoms' potentials in each slab's middle, and followed to the interface along any field there. The spin–orbit shifts of CsPbF₃ are HSE06's own, on that build. They're how far the whole zone's edges move, against the mean potential, when the coupling is turned on. The spin–orbit shifts of HfO₂ are from r²SCAN in VASP.", "check_against_measurements": {"summary": "The valence offsets were compared with published measurements on 103 pairs, whatever face was measured, and the conduction offsets on 40, many of them derived from measured gaps. They were 0.91 and 0.93 eV off (root mean square). Half of the valence offsets were within 0.38 eV, but 19 missed by over 1 eV, and the worst by 3.9 eV. Sorted afterwards, those with a face that is said to be made neutral by a partly filled plane, or with a warning of a field, did no better than predicting no change, and those with a gap of over 6 eV were about 1.2 eV off. The work and the dipole are unchecked. About a fifth of the library was added after this comparison: most of its magnets, ordered alloys and semimetals, every crystal of over 24 atoms, and those with Pr, Nd or a noble gas.", "properties": {"valence offset": {"bar": "missed, with a mean error in a change of 0.92 eV, against a bar of 0.35 and 1.76 for predicting no change", "least_change_taken_as_resolved": "0.95 eV"}, "conduction offset": {"bar": "missed, with a mean error in a change of 0.70 eV, against a bar of 0.35 and 1.42 for predicting no change", "least_change_taken_as_resolved": "0.95 eV"}}}, "warnings": ["Nothing tests how far the two crystals would react in time, or whether this interface could be grown. Other faces, endings or oxygen contents can give very different values."], "caution": "Some of these results are doubtful; see the notes after them.", "substrate": {"formula": "CsPbF3", "space_group": "Pm-3m", "lattice_lengths_A": [4.801, 4.801, 4.801], "face": "(100)", "cells_in_the_ending": 1, "outer_planes_before_relaxing": "CsF, PbF₂ at 2.4 Å", "on_the_relaxed_bare_face": "each element's outermost atom lies at a depth of 0.0 Å for F, 0.3 Å for Cs and 2.3 Å for Pb", "hse06_gap_eV": 2.59, "r2scan_rvv10_gap_without_spin_orbit_coupling_eV": 3.04, "spin_orbit_coupling_included": true, "bare_ionisation_energy_eV": 3.88, "bare_electron_affinity_eV": 1.29}, "film": {"formula": "HfO2", "space_group": "P4_2/nmc", "lattice_lengths_A": [3.564, 3.564, 5.152], "face": "(001)", "cells_in_the_ending": 1, "outer_planes_before_relaxing": "O, Hf at 1.0 Å, O at 2.1 Å, O at 2.6 Å", "on_the_relaxed_bare_face": "each element's outermost atom lies at a depth of 0.0 Å for O and 1.0 Å for Hf", "note": "The lattice lengths are the unstrained crystal's, and the bare levels the strained film's.", "hse06_gap_eV": 6.3, "r2scan_rvv10_gap_without_spin_orbit_coupling_eV": 5.16, "spin_orbit_coupling_included": true, "bare_ionisation_energy_eV": 9.16, "bare_electron_affinity_eV": 2.85}, "fit": "2 cells of HfO₂(001) on 1 of CsPbF₃(100), with [1-10] along [010], in 23.1 Å² and 62 atoms; the film is strained by −4.7% and −4.7% in the plane and +3.0% along its normal", "values": {"valence_offset_eV": -1.19, "conduction_offset_eV": 2.52, "work_of_separation_J_per_m2": 0.97, "shortest_distance_across_A": 2.15, "interface_dipole_eV": 4.08, "alignment": "straddling (type I), with the lower conduction edge in CsPbF₃ and the higher valence edge in CsPbF₃"}, "standard_errors": {}, "definitions": {"valence_offset_eV": "The film's valence edge less the substrate's.", "conduction_offset_eV": "The film's conduction edge less the substrate's.", "work_of_separation_J_per_m2": "The energy to part the interface into two relaxed slabs, with the film still strained.", "shortest_distance_across_A": "The shortest distance between an atom of the substrate and one of the film.", "interface_dipole_eV": "How far joining raises the film's levels against the substrate's, from where a common vacuum level puts them."}, "search": ["the learned potential PET-MAD, with D3's dispersion, relaxed 32 placings of 2 pairs of endings, and has a work of separation of 0.95 J/m² for this one", "CsPbF₃ ends, before relaxing and in one cell of its face, in CsF, PbF₂ at 2.4 Å", "HfO₂ ends, before relaxing and in one cell of its face, in O, Hf at 1.0 Å, O at 2.1 Å, O at 2.6 Å"], "other_endings": ["in the same DFT with CsPbF₃ ending in PbF₂, CsF at 2.4 Å, which ranks 0.26 J/m² behind: valence offset −2.22 eV, conduction offset +1.50 eV, dipole +2.19 eV and work of separation 0.72 J/m², with a bare ionisation energy of 4.75 eV for CsPbF₃ and Hf–F nearest across (its joined cell's furthest atom, of F, moved 1.06 Å; less sure, for a field in a slab)"], "bonding": "shortest distance across 2.15 Å (Hf–F, the film's atom first); contacts within 1.17 times their covalent radii and 0.7 Å of both atoms' shortest: Hf–F 4.3 per nm² at 2.15 Å, O–Cs 8.7 per nm² at 2.92–3.01 Å", "structure": {"cell_A": [[4.801, 0.0, 0.0], [0.0, 4.801, 0.0], [0.0, 0.0, 50.4]], "symbols": "Pb F F Cs F Pb F F Cs F Pb F F Cs F Pb F F Cs F O Hf O O Hf O O Hf O O Hf O O Hf O O Hf O O Hf O O Hf O O Hf O O Hf O O Hf O O Hf O O Hf O O Hf O", "substrate_atoms": 20, "positions_from_the_learned_potential_A": [[2.39, 2.4, 6.85], [4.8, 2.4, 7.26], [2.39, 0.0, 7.26], [4.8, 4.8, 9.2], [2.4, 2.4, 9.06], [2.4, 2.4, 11.55], [0.0, 2.4, 11.55], [2.4, 0.0, 11.55], [0.0, 0.0, 13.95], [2.4, 2.4, 13.95], [2.4, 2.4, 16.35], [0.0, 2.4, 16.35], [2.4, 0.0, 16.35], [0.0, 0.0, 18.75], [2.4, 2.4, 18.75], [2.41, 2.4, 21.09], [0.05, 2.36, 20.79], [2.37, 0.09, 20.77], [4.8, 4.76, 22.98], [2.26, 1.78, 23.64], [3.81, 0.1, 43.55], [0.21, 3.7, 42.53], [1.41, 0.1, 41.52], [3.81, 0.1, 40.85], [0.2, 1.31, 39.81], [1.4, 0.12, 38.76], [3.81, 0.12, 38.19], [0.2, 3.71, 37.13], [1.4, 0.11, 36.06], [3.8, 0.11, 35.56], [0.2, 1.31, 34.48], [1.4, 0.11, 33.4], [3.8, 0.12, 32.9], [0.2, 3.71, 31.83], [1.72, 4.57, 30.9], [4.05, 0.12, 30.04], [0.26, 1.27, 28.75], [1.48, 4.63, 28.13], [4.05, 0.51, 26.91], [0.44, 3.73, 26.45], [1.81, 4.55, 25.26], [1.41, 2.5, 43.55], [2.61, 1.3, 42.53], [3.81, 2.5, 41.52], [1.41, 2.5, 40.85], [2.6, 3.71, 39.81], [3.81, 2.52, 38.76], [1.4, 2.52, 38.19], [2.6, 1.31, 37.13], [3.8, 2.51, 36.06], [1.4, 2.51, 35.56], [2.6, 3.72, 34.48], [3.8, 2.52, 33.4], [1.4, 2.52, 32.9], [2.6, 1.31, 31.83], [3.84, 2.5, 30.78], [1.49, 2.16, 30.06], [2.69, 3.6, 29.29], [4.08, 2.87, 28.05], [1.62, 2.2, 27.13], [2.76, 1.46, 25.71], [4.29, 2.64, 25.11]], "relaxed_positions_A": [[2.39, 2.4, 6.85], [4.8, 2.4, 7.26], [2.39, 0.0, 7.26], [4.8, 4.8, 9.2], [2.4, 2.4, 9.06], [2.4, 2.4, 11.55], [0.0, 2.4, 11.55], [2.4, 0.0, 11.55], [0.0, 0.0, 13.95], [2.4, 2.4, 13.95], [2.4, 2.4, 16.35], [0.0, 2.4, 16.35], [2.4, 0.0, 16.35], [0.0, 0.0, 18.75], [2.4, 2.4, 18.75], [2.4, 2.4, 21.07], [0.03, 2.33, 20.77], [2.37, 0.11, 20.72], [4.79, 4.71, 22.96], [2.28, 1.72, 23.6], [3.78, 0.21, 43.57], [0.17, 3.81, 42.55], [1.38, 0.21, 41.54], [3.78, 0.21, 40.86], [0.16, 1.42, 39.83], [1.37, 0.22, 38.78], [3.77, 0.22, 38.21], [0.17, 3.82, 37.15], [1.37, 0.22, 36.07], [3.77, 0.22, 35.57], [0.17, 1.42, 34.5], [1.37, 0.22, 33.42], [3.77, 0.22, 32.92], [0.17, 3.82, 31.84], [1.76, 4.59, 30.95], [4.1, 0.16, 30.04], [0.29, 1.3, 28.71], [1.46, 4.58, 28.14], [4.03, 0.5, 26.89], [0.43, 3.73, 26.44], [1.8, 4.53, 25.24], [1.38, 2.61, 43.57], [2.57, 1.41, 42.55], [3.78, 2.61, 41.54], [1.38, 2.61, 40.86], [2.56, 3.82, 39.83], [3.77, 2.62, 38.78], [1.37, 2.62, 38.21], [2.57, 1.42, 37.15], [3.77, 2.62, 36.07], [1.37, 2.62, 35.57], [2.57, 3.82, 34.5], [3.77, 2.62, 33.42], [1.37, 2.62, 32.92], [2.57, 1.42, 31.84], [3.86, 2.55, 30.8], [1.53, 2.18, 30.02], [2.73, 3.65, 29.32], [4.04, 2.86, 28.03], [1.58, 2.16, 27.08], [2.75, 1.45, 25.68], [4.28, 2.64, 25.09]], "largest_force_eV_per_A": 0.046}, "notes_on_the_results": {"warnings": ["Alone, the slab of CsPbF₃ carries a field, by which its bare levels were moved 0.14 eV.", "In the slab of HfO₂, the elements' potentials have shifted from the bulk's by amounts that differ by 0.66 eV, and their mean places its edges.", "The comparison with measurements had no search of the whole zone, and took every spin–orbit shift from r²SCAN, so it doesn't test how the edges of CsPbF₃ are found here."]}, "run_times": ["structure search with the learned potential PET-MAD and D3 (62 atoms): 236 s on 16 vCPUs (AMD EPYC).", "r²SCAN+rVV10 potentials and edges of a bulk crystal in our DFT code, 2 runs (5 to 6 atoms): 4 to 5 s each on 16 vCPUs (AMD EPYC).", "HSE06 band edges of a bulk crystal in our DFT code, 2 runs (5 to 6 atoms): 5 to 7 s each on 16 vCPUs (AMD EPYC).", "r²SCAN+rVV10 relaxation of a slab in our DFT code, 5 runs (20 to 62 atoms): 25 to 281 s each on 16 vCPUs (Intel Xeon).", "r²SCAN+rVV10 single point of a slab in our DFT code, 5 runs (20 to 62 atoms): 10 to 66 s each on 16 vCPUs (AMD EPYC, Intel Xeon).", "HSE06 band edges of CsPbF₃, at listed points and over the zone, in our DFT code (5 atoms): 9 s on 16 vCPUs (AMD EPYC).", "HSE06 band edges of CsPbF₃ over the zone, without and with spin–orbit coupling, each started from r²SCAN, in our DFT code (5 atoms): 24 s on 16 vCPUs (Intel Xeon).", "HSE06 band edges of HfO₂, at listed points and over the zone, in our DFT code (6 atoms): 7 s on 16 vCPUs (AMD EPYC)."]}